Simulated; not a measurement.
{"formula": "Pt14CuGe", "space_group": "Cmmm", "property": "orbital make-up of the electronic states", "method": {"name": "r²SCAN, with Löwdin's projections of the states", "program": "our DFT code", "known_error": "In our tests on 61 crystals, our DFT code and VASP agreed within 0.05 eV on a centre and 1 point on a share nine times in ten, but another choice of orbitals often changes a share by 10 to 60% of itself, and typically moves a centre by 0.1 eV, or by 0.3 for an early metal's d and 0.7 for a metal's p."}, "notes": ["Our DFT code projects the states on free atoms' orbitals, made orthogonal by Löwdin's method, and our own script averages over energy, so counts and shares are approximate.", "A shell's centre is the mean energy of the middle 80% of its filled states, over all its element's atoms, and its marks are the means around their 10% and 90% points. Its count includes its share of the bonds, so a formally empty shell has one too.", "Energies are from the Fermi level, and states are counted down to −12 eV, or −17 for Ge 4s and Ge 4p. A shell may have gaps between its marks, so its centre is a mean and needn't be a level. Weight in a distant band can pull a mark far out, and the centre too.", "Densities of states are of both spins, and are converged to about 5%, except beside narrow peaks and in dips. Those at the Fermi level are averaged over about 0.1 eV, so beside a steep edge they take in its tail.", "The rest of the states lies in shells that aren't named, such as most elements' outer s, or in no orbital, as between the atoms. Most metals' empty p shells aren't projected on, so their neighbours' counts and shares take in part of that weight.", "These states are calculated without spin–orbit coupling, which would split Pt 5d."], "structure": {"cell": {"a": 5.45, "b": 9.46, "c": 9.444}, "sites": [["Pt", "2a", 0, 0, 0], ["Pt", "2b", 0.5, 0, 0], ["Pt", "4e", 0.25, 0.25, 0], ["Pt", "4f", 0.25, 0.25, 0.5], ["Pt", "8n", 0, 0.2525, 0.2508], ["Pt", "8o", 0.2478, 0, 0.2647], ["Cu", "2c", 0.5, 0, 0.5], ["Ge", "2d", 0, 0, 0.5]], "relaxed_in": "r²SCAN", "starting_structure": "a guess, made by putting other elements into a known structure and scaling its cell"}, "values": {"filled_shells": {"Pt 5d": {"electrons_per_atom": 8.9, "centre_eV": -3.32, "lower_mark_eV": -6.0, "upper_mark_eV": -0.8}, "Cu 3d": {"electrons_per_atom": 9.7, "centre_eV": -2.34, "lower_mark_eV": -4.2, "upper_mark_eV": -1.1}, "Ge 4s": {"electrons_per_atom": 1.5, "centre_eV": -9.42, "lower_mark_eV": -11.1, "upper_mark_eV": -2.0}, "Ge 4p": {"electrons_per_atom": 2.7, "centre_eV": -5.09, "lower_mark_eV": -7.5, "upper_mark_eV": -1.5}}, "states_at_the_fermi_level_per_eV_per_atom": 0.86, "mean_states_per_eV_per_atom_in_ranges_from_the_fermi_level": {"−1.5 to 0 eV": 1.33, "−0.3 to 0 eV": 0.99, "0 to 0.3 eV": 0.79, "0 to 1.5 eV": 0.48}, "shares_at_the_fermi_level_percent": {"Pt 5d": 88, "Cu 3d": 3, "Ge 4p": 1, "Ge 4s": 1, "the rest": 8}, "states_at_the_fermi_level_per_eV_per_atom_of_its_element": {"Pt 5d": 0.86, "Cu 3d": 0.35, "Ge 4s": 0.093, "Ge 4p": 0.17}}, "ground_state": {"method": "r²SCAN", "program": "our DFT code", "energy_above_hull_meV_per_atom": 45, "magnetic_order": "none"}, "notes_on_the_results": {"notes": ["Within 1.5 eV of the Fermi level the density of states, per eV and atom and averaged over about 0.1 eV, is highest (2.08) at −1.30 eV. Within 1.5 eV of the Fermi level it is lowest (0.28) at the upper end of that range.", "The remaining notes are on the crystal's structure and ground state.", "The crystal's relaxation began in space group Amm2 with 16 atoms in the primitive cell, and ended within 0.03 Å of the higher symmetry of space group Cmmm."]}, "run_times": {"this_property": ["Our DFT code, r²SCAN single point with density of states (16 atoms, 256 k-points, 1,372-point k-mesh for the density of states): 3.4 min on 16 vCPUs (Intel Xeon)."]}}